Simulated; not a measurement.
{"formula": "Ba2CrH7", "space_group": "C2/c", "property": "effective masses", "method": {"name": "r²SCAN without spin–orbit coupling or phonons, as the bare bands' conductivity masses, averaged over each edge's carriers at 300 K", "program": "The DFT code and BoltzTraP2 26.3.1"}, "notes": ["A carrier's mass is the harmonic mean over directions.", "The distance to the next band is the least at one k-point, among the states within 0.1 eV of the edge.", "The moments are held in their order, which a real crystal may have lost at 300 K. Another order, even of nearly the same energy, can halve or double a heavy mass.", "Values are capped at 50 mₑ. A heavier mass is only rough, and the interpolation's noise can make it far too light.", "The remaining notes are on the crystal's structure and ground state.", "r²SCAN can choose the wrong magnetic order, or give one to a crystal that really has none."], "caution": "Some of these results are doubtful; see the notes after them.", "structure": {"cell": {"a": 14.396, "b": 10.292, "c": 8.572, "beta": 114.04}, "sites": [["Ba", "8f", 0.0945, 0.1663, 0.025], ["Ba", "8f", 0.1435, 0.4279, 0.475], ["Cr", "8f", 0.1738, 0.1466, 0.7002], ["H", "8f", 0.0551, 0.399, 0.1266], ["H", "8f", 0.0825, 0.0476, 0.718], ["H", "8f", 0.1029, 0.151, 0.4809], ["H", "8f", 0.1024, 0.2788, 0.7216], ["H", "8f", 0.2375, 0.0088, 0.6866], ["H", "8f", 0.2368, 0.2548, 0.3259], ["H", "8f", 0.2459, 0.1447, 0.9166]], "relaxed_in": "r²SCAN", "starting_structure": "a guess, made by putting other elements into another crystal's structure, and relaxing or resizing it with learned potentials"}, "values": {"electron_mass_mₑ": 8.5, "electron_masses_by_direction_mₑ": {"at 7° from the normal to the bc plane": 5.9, "at 7° from c": 11, "along b": 11}, "electron_density_of_states_mass_mₑ": 10, "effective_density_of_conduction_states_at_300_K_per_cm3": 8e+20, "distance_to_the_next_conduction_band_of_its_spin_eV": 0.0, "hole_mass_mₑ": 38, "hole_masses_by_direction_mₑ": {"along c": 23, "along b": 35, "normal to the bc plane": "over 50"}, "hole_density_of_states_mass_mₑ": 16, "effective_density_of_valence_states_at_300_K_per_cm3": 1.5e+21, "distance_to_the_next_valence_band_of_its_spin_eV": 0.0}, "ground_state": {"method": "r²SCAN", "program": "dft", "energy_above_hull_meV_per_atom": 0, "magnetic_order": "antiferromagnetic"}, "notes_on_the_results": {"notes": ["Holes: 22.7 mₑ along c, 35.2 along b and 180 normal to the bc plane, with a harmonic mean of 38.4. Their density-of-states mass, with all bands and valleys, is 15.6 mₑ. At the edge's own wavevector, the next band of its spin lies 0.01 eV lower. Among the states within 0.1 eV of the edge, that vertical distance falls to zero.", "The magnetic cell is twice as large as the crystal's primitive cell. That folds the bands, so the next band can be the same one, brought from another wavevector.", "The remaining notes are on the crystal's structure and ground state.", "Without a U, the gap in r²SCAN of a compound with moments on an open d shell can be several times too narrow."], "on_the_method": {"known_error": "We have no test on magnets or on bands as narrow as its electrons' and holes', whose masses depend strongly on the functional, and whose real carriers often hop as small polarons."}}, "run_times": {"this_property": ["r²SCAN single point with band energies, 8 runs (80 atoms, 40 k-points, spin-polarised): from 67 s (bands at 39 k-points) to 12 min (bands at 160 k-points) on 16 vCPUs, summing to 35 min.", "BoltzTraP2, band interpolation and Boltzmann transport (80 atoms, 68 bands, 169 irreducible k-points): 7 s on 4 vCPUs (AMD EPYC).", "Together these used 9.3 vCPU-hours."]}}